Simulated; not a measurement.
{"material": "I4/mmm TiAl₃(112) on I-42d CuAlS₂(110)", "family": "metals on semiconductors and insulators", "design": {"substrate": "CuAlS2", "film": "TiAl3", "fit": 1}, "method": "One abrupt interface between two stoichiometric slabs in vacuum, at 0 K, with the film strained to the substrate. Indices are on the axes of each space group's standard setting. Each crystal was relaxed beforehand in r²SCAN+rVV10 in VASP. The learned potential PET-MAD ranked its faces and endings, and with D3 chose the arrangement, and but for magnetic metals and some other magnets set the film's thinning and inner displacements and each slab's far face, which DFT holds as they are. r²SCAN+rVV10 in our DFT code (PAW, 480 eV, dipole correction) relaxed up to 6 Å on each side of the interface, and the same atoms of each slab alone, for up to three pairs of endings. The values are those of the pair with the highest work of separation less the cost of its two cuts, which is the potential's less what the bare slabs gain in DFT. Band edges are those of the unstrained bulk crystals in HSE06, plus any spin–orbit shift from r²SCAN in VASP, lined up by the atoms' potentials in each slab's middle, and followed to the interface along any field there.", "check_against_measurements": {"summary": "The barriers were compared with published measurements on 249 pairs, whatever face was measured and with a pair's two barriers related by its measured gap, and were 0.45 eV off for electrons and 0.53 for holes (root mean square), with the largest misses on wide gaps. Their differences between two substrates under one metal beat predicting none, though for electrons only narrowly without the gaps of over 5 eV, but those between two metals on one substrate didn't: they were 0.44 eV off against 0.38, though 70% of those measured at 0.2 eV or more had the right sign. The works were compared with those of 62 pairs, mostly from liquid drops on ceramics or glass and then raised by 28% (the median by which the solid metals' calculated surface energies exceed their liquids' measured surface tensions), and were 0.76 J/m² too high on average, most of all on nitrides, SiC and diamond, and their differences were worse than predicting none (1.04 against 0.54 J/m²). The dipole is unchecked. Where two metals' barriers were calculated to differ by 0.65 eV or more, the measured difference was typically a third of that, so a ranking of metals is the calculation's, and may not hold in real contacts. The 25 electron barriers that were calculated at 0.6 eV or less, with 1.5 eV or more for holes, were 0.5 eV too low on average. About a fifth of the library was added after this comparison: most of its magnets, ordered alloys and semimetals, every crystal of over 24 atoms, and those with Pr, Nd or a noble gas. Eleven electron barriers with those metals, seven of them Cr's, were then 0.77 eV off, or 0.43 without Cr on BN, which was 2.2 eV too low. Three more were stopped unfinished.", "properties": {"electron barrier": {"bar": "missed, with an error in a change of substrate of 0.63 eV, against a bar of 0.40 and 1.31 for predicting no change", "least_change_taken_as_resolved": "0.65 eV"}, "hole barrier": {"bar": "missed, with an error in a change of substrate of 0.80 eV, against a bar of 0.40 and 1.71 for predicting no change", "least_change_taken_as_resolved": "0.8 eV"}}, "failed": {"a barrier's change between two metals on one substrate": "an error of 0.44 eV, against a bar of 0.40 and 0.38 for predicting no change", "work of separation": "an error in a change of 1.04 J/m², against a bar of 0.45 and 0.54 for predicting no change"}}, "known_limit": "Against measurements of liquid metals on crystals with a gap, this method's works of separation did worse than predicting no change. They are those of ideal, clean faces, and can be many times the measured ones, above all on diamond, SiC and nitrides. Our DFT code often warns that a k-mesh, which is shifted off Γ, lacks the crystal's symmetry. For 107 bulk crystals with that warning, the HSE06 gaps were within 0.1 eV of VASP's. Its effect on the slabs is untested.", "warnings": ["Nothing tests how far the two crystals would react in time, or whether this interface could be grown. Other faces, endings or oxygen contents can give very different values."], "substrate": {"formula": "CuAlS2", "space_group": "I-42d", "lattice_lengths_A": [5.277, 5.277, 10.446], "face": "(110)", "cells_in_the_ending": 1, "outer_planes_before_relaxing": "CuAlS₂, CuAlS₂ at 1.9 Å", "on_the_relaxed_bare_face": "each element's outermost atom lies at a depth of 0.0 Å for S, 0.9 Å for Cu and 0.9 Å for Al", "hse06_gap_eV": 3.14, "r2scan_rvv10_gap_without_spin_orbit_coupling_eV": 2.24, "spin_orbit_coupling_included": true, "bare_ionisation_energy_eV": 6.41, "bare_electron_affinity_eV": 3.28}, "film": {"formula": "TiAl3", "space_group": "I4/mmm", "lattice_lengths_A": [3.816, 3.816, 8.548], "face": "(112)", "cells_in_the_ending": 1, "outer_planes_before_relaxing": "TiAl₃, TiAl₃ at 2.3 Å", "on_the_relaxed_bare_face": "each element's outermost atom lies at a depth of 0.0 Å for Al and 0.1 Å for Ti", "note": "The lattice lengths are the unstrained crystal's, and the bare levels the strained film's.", "bare_work_function_eV": 4.15}, "fit": "4 cells of TiAl₃(112) on 3 of CuAlS₂(110), with [11-1] along [001], in 116.9 Å² and 216 atoms; the film is strained by +3.7% and +3.3% in the plane and −0.9% along its normal", "values": {"electron_barrier_eV": 1.41, "hole_barrier_eV": 1.73, "work_of_separation_J_per_m2": 1.4, "shortest_distance_across_A": 2.35, "interface_dipole_eV": -0.54}, "standard_errors": {}, "definitions": {"electron_barrier_eV": "The substrate's conduction edge less the Fermi level.", "hole_barrier_eV": "The Fermi level less the substrate's valence edge.", "work_of_separation_J_per_m2": "The energy to part the interface into two relaxed slabs, with the film still strained.", "shortest_distance_across_A": "The shortest distance between an atom of the substrate and one of the film.", "interface_dipole_eV": "How far joining raises the film's levels against the substrate's, from where a common vacuum level puts them."}, "search": ["the learned potential PET-MAD, with D3's dispersion, relaxed 32 placings, and has a work of separation of 1.47 J/m² for this one", "CuAlS₂ ends, before relaxing and in one cell of its face, in CuAlS₂, CuAlS₂ at 1.9 Å", "TiAl₃ ends, before relaxing and in one cell of its face, in TiAl₃, TiAl₃ at 2.3 Å"], "other_endings": [], "bonding": "shortest distance across 2.35 Å (Ti–S, the film's atom first); contacts within 1.17 times their covalent radii and 0.7 Å of both atoms' shortest: Ti–S 5.1 per nm² at 2.35–2.87 Å, Al–S 3.4 per nm² at 2.43–2.59 Å, Al–Cu 5.1 per nm² at 2.47–2.57 Å, Ti–Cu 2.6 per nm² at 2.62–2.99 Å, Al–Al 4.3 per nm² at 2.65–2.78 Å, Ti–Al 1.7 per nm² at 2.67–3.03 Å", "structure": {"cell_A": [[-8.5, 6.073, 0.0], [-2.258, -12.145, 0.0], [0.0, 0.0, 44.8]], "symbols": "S Cu Al S S Cu Al S S Cu Al S S Cu Al S S Cu Al S S Cu Al S S Cu Al S S Cu Al S S Cu Al S S Cu Al S S Cu Al S S Cu Al S S Cu Al S S Cu Al S S Cu Al S S Cu Al S S Cu Al S S Cu Al S S Cu Al S S Cu Al S S Cu Al S S Cu Al S S Cu Al S S Cu Al S S Cu Al S S Cu Al S S Cu Al S S Cu Al S S Cu Al S S Cu Al S Ti Al Al Al Ti Al Al Al Ti Al Al Al Ti Al Al Al Ti Al Al Al Ti Al Al Al Ti Al Al Al Ti Al Al Al Ti Al Al Al Ti Al Al Al Ti Al Al Al Ti Al Al Al Ti Al Al Al Ti Al Al Al Ti Al Al Al Ti Al Al Al Ti Al Al Al Ti Al Al Al Ti Al Al Al Ti Al Al Al Ti Al Al Al Ti Al Al Al Ti Al Al Al Ti Al Al Al", "substrate_atoms": 120, "positions_from_the_learned_potential_A": [[-5.34, -0.74, 7.11], [-1.47, -5.9, 8.02], [-7.75, 3.42, 8.03], [-1.12, -3.72, 7.48], [-4.3, -3.89, 9.29], [-6.22, -0.24, 9.13], [-2.21, -3.05, 9.31], [-2.08, -0.79, 9.38], [-1.13, -3.8, 11.17], [-7.46, 3.02, 11.13], [-9.6, 0.01, 11.17], [-5.32, -0.75, 11.2], [-2.13, -0.74, 13.02], [-2.17, -3.04, 13.05], [-6.42, 0.0, 13.05], [-4.33, -3.82, 13.07], [-5.37, -0.78, 14.89], [-1.13, -6.07, 14.91], [-7.46, 3.04, 14.91], [-1.09, -3.78, 14.94], [-4.3, -3.78, 16.75], [-6.42, 0.0, 16.78], [-2.17, -3.04, 16.78], [-2.16, -0.78, 16.8], [-1.12, -3.82, 18.62], [-7.46, 3.04, 18.64], [-1.13, -6.07, 18.64], [-5.34, -0.74, 18.67], [-2.14, -0.75, 20.5], [-2.17, -3.04, 20.48], [-6.41, 0.0, 20.52], [-4.32, -3.8, 20.5], [-5.38, -0.75, 22.42], [-1.23, -6.02, 22.23], [-7.46, 3.03, 22.35], [-1.07, -3.77, 22.35], [-4.18, -3.86, 23.96], [-4.35, -6.2, 24.44], [-2.04, -3.01, 24.26], [-2.08, -0.68, 24.28], [-9.68, -6.82, 7.11], [-3.55, 0.17, 8.02], [-3.59, -8.72, 8.03], [-5.46, -9.79, 7.48], [-6.38, 2.18, 9.29], [-8.3, 5.83, 9.13], [-4.29, 3.02, 9.31], [-6.42, -6.86, 9.38], [-3.21, 2.27, 11.17], [-3.3, -9.12, 11.13], [-3.19, 0.01, 11.17], [-9.66, -6.82, 11.2], [-6.47, -6.81, 13.02], [-4.25, 3.04, 13.05], [-0.0, 0.0, 13.05], [-6.41, 2.26, 13.07], [-7.45, 5.29, 14.89], [-3.21, 0.0, 14.91], [-3.3, -9.11, 14.91], [-5.43, -9.85, 14.94], [-6.38, 2.3, 16.75], [-0.0, 0.0, 16.78], [-4.25, 3.04, 16.78], [-6.5, -6.85, 16.8], [-3.2, 2.26, 18.62], [-3.3, -9.11, 18.64], [-3.21, 0.0, 18.64], [-9.68, -6.81, 18.67], [-6.47, -6.82, 20.49], [-6.52, -9.1, 20.47], [-0.01, 0.01, 20.51], [-6.4, 2.26, 20.52], [-7.42, 5.28, 22.34], [-3.2, -0.04, 22.42], [-3.3, -9.13, 22.35], [-3.15, 2.24, 22.3], [-6.28, 2.37, 24.17], [-6.45, -0.06, 24.42], [-6.19, -9.23, 24.27], [-6.66, -6.96, 24.27], [-3.26, -6.82, 7.11], [-7.89, -5.9, 8.02], [-5.67, -2.65, 8.03], [-7.54, -3.72, 7.48], [-2.22, -9.96, 9.29], [-4.14, -6.31, 9.13], [-8.63, -3.05, 9.31], [-8.5, -0.79, 9.38], [-7.55, -3.8, 11.17], [-5.38, -3.05, 11.13], [-7.52, -6.06, 11.17], [-3.24, -6.82, 11.2], [-8.55, -0.74, 13.02], [-8.59, -3.04, 13.05], [-4.34, -6.07, 13.05], [-2.25, -9.89, 13.07], [-3.29, -6.85, 14.89], [-7.55, -6.07, 14.91], [-5.38, -3.04, 14.91], [-7.51, -3.78, 14.94], [-2.22, -9.85, 16.75], [-4.34, -6.07, 16.78], [-8.59, -3.04, 16.78], [-8.58, -0.78, 16.8], [-7.54, -3.82, 18.62], [-5.38, -3.04, 18.64], [-7.55, -6.07, 18.64], [-3.26, -6.81, 18.67], [-8.54, -0.76, 20.46], [-8.56, -3.05, 20.5], [-4.34, -6.07, 20.52], [-2.23, -9.88, 20.52], [-3.34, -6.87, 22.42], [-7.53, -6.09, 22.37], [-5.42, -3.01, 22.3], [-7.51, -3.82, 22.37], [-2.22, -9.98, 24.16], [-8.16, 5.7, 24.46], [-8.52, -3.05, 24.24], [-8.62, -0.79, 24.0], [-4.43, -0.3, 37.6], [-6.29, -2.41, 37.69], [-7.41, 0.18, 37.65], [-5.84, 2.37, 37.65], [-4.89, -3.41, 35.48], [-3.24, -1.14, 35.36], [-4.57, 1.51, 35.41], [-6.18, -0.75, 35.41], [-6.28, 1.02, 33.15], [-7.91, -1.25, 33.15], [-4.98, -1.64, 33.15], [-3.34, 0.66, 33.16], [-6.7, -2.12, 30.89], [-5.07, 0.16, 30.89], [-2.14, -0.23, 30.89], [-3.75, -2.48, 30.89], [-3.86, -0.69, 28.62], [-5.46, -3.01, 28.68], [-6.77, -0.37, 28.66], [-5.17, 1.97, 28.65], [-8.51, -0.85, 26.34], [-6.79, 1.33, 26.42], [-3.95, 1.13, 26.46], [-5.55, -1.26, 26.42], [-3.43, -7.89, 37.6], [-3.03, 2.15, 37.69], [-6.41, -7.41, 37.65], [-4.85, -5.22, 37.65], [-1.64, 1.15, 35.48], [-2.25, -8.73, 35.36], [-3.58, -6.08, 35.41], [-5.18, -8.34, 35.41], [-5.29, -6.57, 33.15], [-4.66, 3.3, 33.15], [-3.98, -9.23, 33.15], [-2.34, -6.93, 33.16], [-3.45, 2.44, 30.89], [-4.08, -7.43, 30.89], [-9.65, -1.74, 30.89], [-2.76, -10.07, 30.89], [-2.86, -8.29, 28.61], [-2.23, 1.58, 28.67], [-5.82, -7.93, 28.62], [-4.14, -5.65, 28.66], [-5.36, 3.76, 26.4], [-5.81, -6.18, 26.4], [-2.91, -6.51, 26.43], [-4.56, -8.8, 26.45], [-8.68, 2.74, 37.6], [-2.04, -5.44, 37.69], [-3.16, -2.86, 37.65], [-1.59, -0.67, 37.65], [-9.14, -0.37, 35.48], [-7.49, 1.89, 35.36], [-0.32, -1.53, 35.41], [-1.93, -3.78, 35.41], [-2.03, -2.01, 33.15], [-3.66, -4.29, 33.15], [-9.23, 1.4, 33.15], [-7.59, 3.7, 33.16], [-2.45, -5.15, 30.89], [-0.82, -2.88, 30.89], [-6.39, 2.81, 30.89], [-8.0, 0.55, 30.89], [-8.09, 2.33, 28.57], [-1.2, -6.04, 28.68], [-2.53, -3.4, 28.66], [-0.94, -1.06, 28.63], [-4.25, -3.86, 26.38], [-2.67, -1.59, 26.46], [-8.21, 4.13, 26.45], [-1.29, -4.26, 26.46], [-7.68, -4.85, 37.6], [-7.28, 5.18, 37.69], [-2.16, -10.45, 37.65], [-9.1, -2.19, 37.65], [-5.89, 4.18, 35.48], [-6.5, -5.7, 35.36], [-7.83, -3.05, 35.41], [-9.43, -5.3, 35.41], [-9.54, -3.53, 33.15], [-0.41, 0.27, 33.15], [-8.23, -6.19, 33.15], [-6.59, -3.9, 33.16], [-7.7, 5.47, 30.89], [-8.33, -4.39, 30.89], [-5.4, -4.78, 30.89], [-7.01, -7.04, 30.89], [-7.12, -5.29, 28.57], [-6.49, 4.6, 28.67], [-10.08, -4.9, 28.65], [-8.38, -2.62, 28.67], [-1.07, 0.75, 26.35], [-10.07, -3.11, 26.49], [-7.14, -3.53, 26.46], [-8.89, -5.77, 26.42]], "relaxed_positions_A": [[-5.34, -0.74, 7.11], [-1.47, -5.9, 8.02], [-7.75, 3.42, 8.03], [-1.12, -3.72, 7.48], [-4.3, -3.89, 9.29], [-6.22, -0.24, 9.13], [-2.21, -3.05, 9.31], [-2.08, -0.79, 9.38], [-1.13, -3.8, 11.17], [-7.46, 3.02, 11.13], [-9.6, 0.01, 11.17], [-5.32, -0.75, 11.2], [-2.13, -0.74, 13.02], [-2.17, -3.04, 13.05], [-6.42, 0.0, 13.05], [-4.33, -3.82, 13.07], [-5.37, -0.78, 14.89], [-1.13, -6.07, 14.91], [-7.46, 3.04, 14.91], [-1.09, -3.78, 14.94], [-4.3, -3.78, 16.75], [-6.42, 0.0, 16.78], [-2.17, -3.04, 16.78], [-2.16, -0.78, 16.8], [-1.12, -3.82, 18.62], [-7.46, 3.04, 18.64], [-1.13, -6.07, 18.64], [-5.34, -0.74, 18.67], [-2.14, -0.74, 20.49], [-2.17, -3.03, 20.5], [-6.4, 0.01, 20.53], [-4.32, -3.81, 20.5], [-5.38, -0.74, 22.43], [-1.23, -6.03, 22.23], [-7.45, 3.04, 22.36], [-1.07, -3.77, 22.36], [-4.2, -3.83, 23.96], [-4.34, -6.14, 24.44], [-2.05, -3.04, 24.27], [-2.03, -0.73, 24.28], [-9.68, -6.82, 7.11], [-3.55, 0.17, 8.02], [-3.59, -8.72, 8.03], [-5.46, -9.79, 7.48], [-6.38, 2.18, 9.29], [-8.3, 5.83, 9.13], [-4.29, 3.02, 9.31], [-6.42, -6.86, 9.38], [-3.21, 2.27, 11.17], [-3.3, -9.12, 11.13], [-3.19, 0.01, 11.17], [-9.66, -6.82, 11.2], [-6.47, -6.81, 13.02], [-4.25, 3.04, 13.05], [0.0, 0.0, 13.05], [-6.41, 2.26, 13.07], [-7.45, 5.29, 14.89], [-3.21, 0.0, 14.91], [-3.3, -9.11, 14.91], [-5.43, -9.85, 14.94], [-6.38, 2.3, 16.75], [0.0, 0.0, 16.78], [-4.25, 3.04, 16.78], [-6.5, -6.85, 16.8], [-3.2, 2.26, 18.62], [-3.3, -9.11, 18.64], [-3.21, 0.0, 18.64], [-9.68, -6.81, 18.67], [-6.46, -6.82, 20.48], [-6.5, -9.11, 20.51], [-0.01, 0.01, 20.51], [-6.4, 2.26, 20.52], [-7.42, 5.28, 22.34], [-3.18, -0.05, 22.43], [-3.28, -9.13, 22.37], [-3.13, 2.24, 22.34], [-6.26, 2.33, 24.15], [-6.49, -0.1, 24.43], [-6.22, -9.22, 24.29], [-6.63, -6.95, 24.25], [-3.26, -6.82, 7.11], [-7.89, -5.9, 8.02], [-5.67, -2.65, 8.03], [-7.54, -3.72, 7.48], [-2.22, -9.96, 9.29], [-4.14, -6.31, 9.13], [-8.63, -3.05, 9.31], [-8.5, -0.79, 9.38], [-7.55, -3.8, 11.17], [-5.38, -3.05, 11.13], [-7.52, -6.06, 11.17], [-3.24, -6.82, 11.2], [-8.55, -0.74, 13.02], [-8.59, -3.04, 13.05], [-4.34, -6.07, 13.05], [-2.25, -9.89, 13.07], [-3.29, -6.85, 14.89], [-7.55, -6.07, 14.91], [-5.38, -3.04, 14.91], [-7.51, -3.78, 14.94], [-2.22, -9.85, 16.75], [-4.34, -6.07, 16.78], [-8.59, -3.04, 16.78], [-8.58, -0.78, 16.8], [-7.54, -3.82, 18.62], [-5.38, -3.04, 18.64], [-7.55, -6.07, 18.64], [-3.26, -6.81, 18.67], [-8.54, -0.75, 20.46], [-8.57, -3.04, 20.51], [-4.34, -6.07, 20.53], [-2.23, -9.88, 20.52], [-3.34, -6.86, 22.42], [-7.53, -6.08, 22.36], [-5.42, -3.0, 22.29], [-7.51, -3.81, 22.38], [-2.17, -10.01, 24.15], [-8.14, 5.7, 24.49], [-8.51, -3.02, 24.27], [-8.67, -0.78, 24.03], [-4.46, -0.29, 37.65], [-6.32, -2.4, 37.75], [-7.44, 0.18, 37.7], [-5.87, 2.37, 37.7], [-4.92, -3.4, 35.53], [-3.27, -1.14, 35.42], [-4.6, 1.51, 35.46], [-6.21, -0.74, 35.46], [-6.31, 1.03, 33.21], [-7.94, -1.25, 33.21], [-5.01, -1.63, 33.21], [-3.37, 0.66, 33.21], [-6.73, -2.11, 30.95], [-5.1, 0.16, 30.95], [-2.17, -0.22, 30.95], [-3.78, -2.48, 30.95], [-3.89, -0.69, 28.68], [-5.46, -3.01, 28.72], [-6.78, -0.37, 28.71], [-5.18, 1.98, 28.71], [-8.5, -0.84, 26.38], [-6.71, 1.33, 26.47], [-3.92, 1.14, 26.52], [-5.54, -1.26, 26.44], [-3.46, -7.88, 37.65], [-3.06, 2.15, 37.75], [-6.44, -7.41, 37.7], [-4.87, -5.22, 37.7], [-1.67, 1.15, 35.53], [-2.28, -8.73, 35.42], [-3.6, -6.08, 35.46], [-5.21, -8.33, 35.46], [-5.32, -6.56, 33.21], [-4.69, 3.31, 33.21], [-4.01, -9.22, 33.21], [-2.37, -6.93, 33.21], [-3.47, 2.44, 30.95], [-4.11, -7.43, 30.95], [-9.67, -1.74, 30.95], [-2.79, -10.07, 30.95], [-2.88, -8.29, 28.66], [-2.24, 1.58, 28.71], [-5.84, -7.94, 28.68], [-4.16, -5.65, 28.7], [-5.37, 3.78, 26.39], [-5.81, -6.23, 26.42], [-2.93, -6.52, 26.46], [-4.58, -8.84, 26.51], [-8.71, 2.75, 37.65], [-2.07, -5.44, 37.75], [-3.19, -2.85, 37.7], [-1.62, -0.67, 37.7], [-9.17, -0.37, 35.53], [-7.52, 1.9, 35.42], [-0.35, -1.53, 35.46], [-1.96, -3.78, 35.46], [-2.06, -2.01, 33.21], [-3.69, -4.28, 33.21], [-9.26, 1.4, 33.21], [-7.62, 3.7, 33.21], [-2.48, -5.15, 30.95], [-0.85, -2.87, 30.95], [-6.42, 2.81, 30.95], [-8.03, 0.56, 30.95], [-8.11, 2.32, 28.61], [-1.21, -6.05, 28.72], [-2.55, -3.38, 28.7], [-0.95, -1.05, 28.68], [-4.25, -3.87, 26.39], [-2.65, -1.57, 26.5], [-8.22, 4.14, 26.5], [-1.31, -4.28, 26.49], [-7.71, -4.85, 37.65], [-7.31, 5.19, 37.75], [-2.19, -10.44, 37.7], [-9.12, -2.18, 37.7], [-5.92, 4.19, 35.53], [-6.53, -5.69, 35.42], [-7.85, -3.04, 35.46], [-9.46, -5.3, 35.46], [-9.57, -3.53, 33.21], [-0.44, 0.27, 33.21], [-8.26, -6.19, 33.21], [-6.62, -3.89, 33.21], [-7.72, 5.48, 30.95], [-8.36, -4.39, 30.95], [-5.42, -4.78, 30.95], [-7.04, -7.03, 30.95], [-7.13, -5.29, 28.62], [-6.5, 4.6, 28.7], [-10.1, -4.91, 28.71], [-8.4, -2.62, 28.71], [-1.07, 0.74, 26.37], [-10.06, -3.17, 26.55], [-7.14, -3.51, 26.48], [-8.93, -5.75, 26.48]], "largest_force_eV_per_A": 0.034}, "run_times": ["structure search with the learned potential PET-MAD and D3 (216 atoms): 577 s on 16 vCPUs (AMD EPYC).", "r²SCAN+rVV10 potentials and edges of a bulk crystal in our DFT code (8 atoms): 6 s on 16 vCPUs (AMD EPYC).", "HSE06 band edges of a bulk crystal in our DFT code (8 atoms): 15 s on 16 vCPUs (AMD EPYC).", "r²SCAN+rVV10 relaxation of a slab in our DFT code, 3 runs (96 to 216 atoms): 54 to 737 s each on 16 vCPUs (AMD EPYC, Intel Xeon).", "r²SCAN+rVV10 single point of a slab in our DFT code (216 atoms): 260 s on 60 vCPUs (Intel Xeon).", "r²SCAN+rVV10 single point of a slab in our DFT code, 2 runs (96 to 120 atoms): 78 to 223 s each on 16 vCPUs (Intel Xeon)."]}